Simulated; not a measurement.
{"series": "Adsorption of the methylaluminium chlorides on TiN(111), with a full layer of O in the places of the next N, and H on one O in three, beyond DFT", "what_changes": "the number of Cl", "about": "These values are gathered from the members' own records, and the series may have further members that aren't given here. A pair of members is compared in the methods that have both. The methods disagree on it if two put it in opposite orders, each by more than any stated margin, and it's otherwise too close to tell if one is within that margin. Signs are counted likewise. A percentage is null where the mean size is within the margin. Agreement between methods doesn't show that they're right.", "quantities": [{"quantity": "adsorption energy, in eV", "methods_and_checks": ["Plane-wave PAW DFT, with one adsorbate in a periodic slab's cell. A learned potential proposed the poses, r²SCAN+rVV10 relaxed the best, and the other functionals took its lowest structure, which they relaxed again on metals and left as it was elsewhere, so another form may be lower in them. Each value is for the lowest structure found in which the adsorbate stays whole, counted from the clean slab and the free adsorbate, and is negative for binding. A member that reacted in every start, or in effect in its lowest structure, is missing. Reactions weren't searched for and no barrier was calculated, so a member with no remark on a lower product may be only metastable too. Members can also differ in their cell, as each one's coverage shows, and unlike surfaces in their slab's thickness and in how fully they're ended. The methods beyond DFT are single points on r²SCAN+rVV10's structures. The RPA takes the whole slab and PBEsol's orbitals, and rSE adds renormalised single excitations. A CCSD(T)-corrected value is RPA+rSE's on the slab, or failing that r²SCAN+rVV10's, plus CCSD(T)'s difference from it on a capped cluster."], "members": [{"member": "AlMe3", "note": "1.1 per nm²; Al bonded to the surface's O at 1.91 Å; counted from the monomer, though its vapour can be largely dimers; in r²SCAN+rVV10 its class is unchecked against measurements; in RPA its class is unchecked against measurements", "RPA": -1.43, "r²SCAN+rVV10": -1.7, "rev-vdW-DF2": -1.46, "vdW-DF2": -1.22}, {"member": "AlMe2Cl", "note": "1.1 per nm²; Al bonded to the surface's O at 1.87 Å, hydrogen-bonded; counted from the monomer, though its vapour can be largely dimers; in r²SCAN+rVV10 its class is unchecked against measurements; in RPA its class is unchecked against measurements", "RPA": -1.71, "r²SCAN+rVV10": -1.97, "rev-vdW-DF2": -1.74, "vdW-DF2": -1.49}, {"member": "AlCl3", "note": "1.1 per nm²; Al bonded to the surface's O at 1.81 Å, hydrogen-bonded; counted from the monomer, though its vapour can be largely dimers; in r²SCAN+rVV10 its class is unchecked against measurements; in RPA its class is unchecked against measurements", "RPA": -2.27, "r²SCAN+rVV10": -2.54, "rev-vdW-DF2": -2.32, "vdW-DF2": -2.06}], "agreement": {"margin": 0.05, "all methods": {"on_each_member's_sign": {"agree": 3, "disagree": 0}, "on_each_pair's_order": {"agree": 3, "disagree": 0}}, "r²SCAN+rVV10 against RPA": {"on_each_member's_sign": {"agree": 3, "disagree": 0}, "on_each_pair's_order": {"agree": 3, "disagree": 0}, "mean_difference": -0.267, "mean_absolute_difference_as_percent_of_the_mean_size": 14.8, "mean_absolute_difference_in_changes_between_members_as_percent_of_their_mean_size": 1.2}, "rev-vdW-DF2 against RPA": {"on_each_member's_sign": {"agree": 3, "disagree": 0}, "on_each_pair's_order": {"agree": 3, "disagree": 0}, "mean_difference": -0.0367, "mean_absolute_difference_as_percent_of_the_mean_size": 2.0, "mean_absolute_difference_in_changes_between_members_as_percent_of_their_mean_size": 2.4}, "vdW-DF2 against RPA": {"on_each_member's_sign": {"agree": 3, "disagree": 0}, "on_each_pair's_order": {"agree": 3, "disagree": 0}, "mean_difference": 0.213, "mean_absolute_difference_as_percent_of_the_mean_size": 11.8, "mean_absolute_difference_in_changes_between_members_as_percent_of_their_mean_size": 1.2}}}]}